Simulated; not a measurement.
{"series": "Pairs of Al on a site of La with a defect on a site of La in hexagonal La2O3, at the charge -3", "what_changes": "the partner", "about": "These values are gathered from the members' own records, and the series may have further members that aren't given here. A pair of members is compared in the methods that have both. The methods disagree on it if two put it in opposite orders, each by more than any stated margin, and it's otherwise too close to tell if one is within that margin. Signs are counted likewise. A percentage is null where the mean size is within the margin. Agreement between methods doesn't show that they're right.", "quantities": [{"quantity": "the relaxation volume with the Fermi level tied to the valence band's edge, in Å³", "methods_and_checks": ["Plane-wave PAW DFT, from supercells' stresses, with each method on its own lattice. Against measurements, and as a share of their mean size, HSE06 missed the volumes of 12 dopants in Si, Ge, GaAs and diamond by 20% on average, the pressure shifts of 16 levels in Si, Ge, GaAs and InP by 19%, and the traceless dipoles of 6 defects in Si and diamond by 26%, with every clear sign right. Most of those levels' shifts are largely the band's own. No other host was checked, and so no oxide or nitride."], "members": [{"member": "Ge on a site of La", "note": "This volume probably depends on the supercell.", "HSE06": 12.3, "DD-r²SCAN": 8.9, "r²SCAN": 8.6}, {"member": "a vacancy of La", "note": "This volume probably depends on the supercell. The stress and the energies under pressure disagree on this volume."}]}]}